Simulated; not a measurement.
{"material": "amorphous Si₁₆Ge₈S₄₉.₄Se₂₆.₆", "family": "chalcogenide glasses", "design": {"Ge": 8, "As": 0, "Sb": 0, "Si": 16, "Ga": 0, "chalcogens": {"S": 65, "Se": 35}}, "nominal_atomic_percent": {"Si": 16, "Ge": 8, "S": 49.4, "Se": 26.6}, "method": "One small cell of this glass, which a learned potential quenched from the melt. r²SCAN-D3 in the DFT code relaxed the atoms without spin, in a cell whose volume the potential had set, and HSE06 was run on the result. A gap lies between a cell's highest filled and lowest empty levels at Γ. The gap without tail states leaves about four orbitals per hundred atoms out of each band. The formation energy is from the elements' crystals, with no correction. The quench is many orders of magnitude faster than any real melt's, and the glass has no hydrogen or pores, so a deposited film may be denser or lighter. This composition may crystallise or unmix when it is really melted. In tests r²SCAN-D3 lowered the potential's resting cells by 20 to 75 meV/atom, so the potential's structures are approximate.", "check_against_measurements": "None of these values has been checked against measurements.", "atoms_in_the_cell": {"Ge": 6, "S": 39, "Se": 21, "Si": 13}, "shows_crystalline_order": false, "formation_energy_ev_per_atom": -0.318, "r2scan_gap_ev": 0.263, "r2scan_gap_without_tail_states_ev": 2.414, "hse06_gap_ev": 0.386, "hse06_gap_without_tail_states_ev": 3.103, "relaxation": {"converged": true, "steps": 25, "energy_change_ev": -1.906, "largest_force_left_ev_per_angstrom": 0.027}, "structure_from_the_learned_potential": {"cubic_cell_side_angstrom": 13.601, "positions_angstrom": {"Ge": [[5.648, 3.509, 13.538], [12.908, 3.536, 3.166], [13.217, 7.01, 2.373], [0.076, 1.982, 6.246], [3.013, 9.853, 8.663], [11.575, 7.99, 8.749]], "S": [[0.003, 4.19, 6.662], [6.01, 7.619, 11.731], [10.585, 4.694, 9.164], [2.296, 11.767, 9.561], [7.525, 1.301, 11.517], [8.201, 8.113, 5.706], [5.751, 8.117, 7.895], [12.937, 13.436, 9.856], [7.18, 3.766, 9.452], [8.48, 2.264, 10.081], [10.159, 5.125, 7.18], [3.889, 11.853, 4.665], [0.839, 8.889, 2.424], [12.096, 8.27, 6.586], [13.323, 6.8, 0.149], [4.362, 10.7, 11.763], [13.058, 2.981, 11.319], [3.159, 7.814, 13.531], [9.94, 7.535, 1.552], [8.061, 2.136, 6.472], [12.972, 9.552, 9.524], [6.165, 7.802, 5.935], [10.988, 3.95, 4.249], [2.802, 8.121, 10.076], [11.55, 1.693, 6.879], [4.474, 1.634, 0.299], [5.409, 5.063, 1.523], [5.556, 0.917, 8.844], [8.728, 4.372, 1.452], [2.478, 1.218, 10.958], [7.446, 5.078, 4.48], [3.823, 12.368, 1.448], [0.065, 0.486, 13.303], [6.379, 2.227, 3.331], [3.28, 11.075, 2.917], [5.194, 10.086, 8.131], [11.998, 3.353, 1.104], [5.114, 3.515, 6.508], [1.705, 3.595, 0.259]], "Se": [[8.074, 7.044, 12.232], [4.448, 4.134, 11.608], [7.951, 2.965, 13.38], [13.225, 11.836, 6.72], [12.281, 5.952, 9.747], [6.235, 11.085, 4.641], [8.475, 9.835, 4.411], [11.14, 7.509, 3.417], [0.423, 1.584, 3.928], [11.106, 9.259, 12.18], [7.012, 12.541, 6.299], [9.26, 8.422, 9.006], [10.291, 9.574, 0.785], [4.939, 13.382, 7.049], [0.844, 5.311, 3.434], [1.942, 9.133, 6.708], [0.91, 10.106, 12.542], [6.029, 12.015, 1.141], [1.867, 1.001, 7.44], [7.811, 10.746, 11.465], [6.248, 9.684, 1.129]], "Si": [[6.754, 3.211, 5.186], [13.48, 2.62, 13.394], [3.09, 2.55, 12.55], [13.461, 9.674, 7.438], [6.082, 9.642, 12.449], [2.88, 9.182, 11.918], [0.825, 12.809, 8.411], [1.154, 8.374, 0.39], [0.365, 1.053, 11.252], [9.072, 8.867, 11.237], [6.476, 2.563, 7.836], [6.994, 4.167, 2.627], [11.552, 3.762, 6.288]]}}, "structure_relaxed_by_dft": {"cubic_cell_side_angstrom": 13.601, "positions_angstrom": {"Ge": [[5.61, 3.85, 13.053], [13.063, 3.443, 3.218], [13.207, 7.02, 2.562], [0.271, 1.874, 6.267], [3.119, 9.595, 8.931], [11.446, 8.114, 9.109]], "S": [[0.12, 4.053, 6.776], [6.071, 8.02, 11.929], [10.214, 4.826, 9.184], [2.705, 11.765, 9.388], [6.891, 1.095, 11.23], [8.197, 8.007, 6.148], [5.945, 7.761, 8.557], [13.256, 13.339, 9.904], [7.291, 3.284, 8.876], [8.157, 1.602, 9.798], [10.243, 4.914, 7.121], [3.048, 11.323, 4.531], [0.883, 8.84, 2.927], [11.992, 8.259, 6.913], [13.228, 7.203, 0.347], [4.333, 11.061, 12.185], [12.51, 2.673, 11.453], [3.13, 8.041, 0.34], [9.866, 7.784, 1.684], [8.217, 1.884, 5.737], [13.125, 9.405, 9.844], [6.32, 7.209, 6.617], [11.127, 3.768, 4.286], [2.765, 8.264, 10.686], [11.744, 1.462, 6.864], [4.234, 2.106, 13.368], [5.561, 5.294, 1.154], [5.985, 0.246, 7.95], [8.835, 4.303, 0.934], [2.263, 2.155, 10.334], [7.539, 5.08, 4.086], [4.204, 12.982, 1.834], [0.87, 0.797, 13.201], [6.469, 2.303, 2.737], [3.047, 11.491, 2.447], [5.34, 9.727, 8.641], [12.14, 3.116, 1.198], [5.278, 3.26, 6.062], [1.486, 4.277, 13.204]], "Se": [[8.151, 7.536, 12.575], [4.406, 4.791, 11.252], [7.828, 2.979, 12.855], [13.381, 11.557, 6.892], [11.935, 5.968, 9.97], [4.549, 9.805, 4.982], [7.877, 9.282, 4.422], [11.036, 7.306, 3.476], [0.695, 1.559, 3.95], [11.13, 9.689, 12.552], [6.503, 10.999, 5.63], [9.359, 9.171, 9.295], [10.247, 9.897, 1.118], [5.054, 13.129, 6.133], [0.942, 5.269, 3.394], [1.949, 8.532, 7.186], [0.977, 10.509, 13.118], [6.384, 12.219, 1.756], [2.086, 0.744, 7.245], [7.781, 11.202, 11.739], [6.228, 9.941, 1.406]], "Si": [[6.872, 3.124, 4.639], [13.595, 2.768, 13.304], [2.968, 3.217, 12.064], [13.537, 9.45, 7.755], [6.105, 10.011, 12.709], [2.896, 9.501, 12.412], [1.042, 12.671, 8.408], [1.133, 8.648, 0.823], [0.493, 1.268, 11.133], [9.112, 9.369, 11.557], [6.689, 2.144, 7.197], [7.141, 4.271, 2.153], [11.691, 3.546, 6.342]]}}, "run_times": ["a learned potential's quench at 0.5 K/ps in LAMMPS, 4 melts to a run, 4 runs (399 to 401 atoms): 3,884 to 4,084 s each on 4 vCPUs (Intel Xeon).", "a learned potential's quench of 6 small cells in LAMMPS (79 atoms): 173 s on 4 vCPUs (AMD EPYC).", "r²SCAN-D3 relaxation, 6 runs (79 to 83 atoms): 74 to 192 s each on 16 vCPUs (AMD EPYC).", "r²SCAN-D3 single point, 6 runs (79 to 83 atoms): 7 to 29 s each on 16 vCPUs (AMD EPYC, Intel Xeon).", "HSE06 single point, 6 runs (79 to 83 atoms): 19 to 78 s each on 16 vCPUs (AMD EPYC, Intel Xeon)."]}